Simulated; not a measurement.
{"property": "ideal tensile strength", "host": "NbSi2", "host_structure": "C40", "load": "tension along [0 0 0 1]", "series": ["Ideal strengths of C40 NbSi2", "The ideal strength of C40 crystals in tension along [0 0 0 1]"], "definition": "The crystal is stretched along [0 0 0 1], which is z, with its atoms and the other five stresses relaxed. The x axis is along [2 -1 -1 0]. The ideal strength is the first peak of the true stress against the engineering strain, along a path that keeps the cell's periodicity and the symmetry that the load leaves. It is an upper bound for a crystal with no defects, and real ones usually fail far below it.", "method": "r²SCAN, PBEsol and RPBE each relaxed the crystal and followed its own path, in VASP 6.6.1 (a patched build), in a cell of 9 atoms with 972 k-points and Methfessel–Paxton smearing of 0.2 eV. All values are from plane waves to 600 eV and the PAW datasets Nb_sv_GW and Si. Stresses were corrected for the basis's Pulay stress. An optimiser of ours relaxed whatever the load's symmetry leaves free, until what was left should change the stress by about 1% or 0.02 GPa, though a point, even the peak, can be some 6% high where the crystal is about to give way. The highest point was then nudged, within that symmetry, and relaxed again more tightly. A fall of under 2% or 0.12 GPa isn't counted as a peak. The peak is the highest calculated point, so its strain can be off by half a step, and its stress can be about 2% low. The runs had no spin, and at the highest stress a start from parallel moments found no lower state. r²SCAN's path was tested near its highest stress, and further back if it was unstable there. The test took the phonons by finite displacements (Phonopy), at the 4 wavevectors of a supercell of 36 atoms with 96 k-points, and long waves in every direction from the elastic constants under that stress. It misses instabilities at other wavevectors, and any that has healed by that strain. Wavevectors are in the conventional cell's reciprocal vectors. A long wave's stiffness isn't given where a phonon at Γ is imaginary. There is no spin–orbit coupling, zero-point motion or temperature.", "known_errors": "On the cases calculated so far, the main method missed its check against published measurements, most of them taken from abstracts or at second hand: the limit in tension should be at least the strength of the best whiskers, nanowires and sheets, and was 2.4 times that at the median of 31 axes. But it was over 10% below in 5, mostly fcc metals along [1 1 0], whose measurements are themselves doubtful. Over all, the order was right in 84% of the pairs whose measurements differ by over 30%. In a sample of cases, a finer k-mesh with less smearing moved most peaks by under 1%, but several metals' by up to 7%. Where a curve pauses, the mesh can also decide whether that pause counts as the first peak, and so change the value severalfold. Single points in a second code, our DFT code, on the same structures gave most peak stresses within 2%, and all over 1 GPa within 6%. A metal's first slope is less certain than its peak. ", "peak_stress_GPa": {"r2SCAN": 36.8, "PBEsol": 36.9, "RPBE": 33.3}, "agreement": "The methods span 3.6 GPa, or 10% of their mean size.", "strain_at_the_peak_percent": {"r2SCAN": 20.0, "PBEsol": 20.0, "RPBE": 20.0}, "how_the_path_ends": {"r2SCAN, PBEsol and RPBE": "The stress passes through a smooth peak."}, "earlier_instability": "In r²SCAN the path becomes unstable at about 15.1% strain and 34.8 GPa, which is 94% of its highest stress, by a soft phonon at Γ. Beyond that the crystal would leave this path. It may fail there, or turn into a less symmetric form that carries more, which wasn't followed.", "peak_stress_over_modulus_under_this_load_r2SCAN": 0.087, "unstrained_crystal": {"space_group": "P6_222 (180)", "conventional_cell_to_which_the_indices_refer": {"r2SCAN": {"a_ang": 4.795, "c_ang": 6.58, "gamma": 120.0}, "PBEsol": {"a_ang": 4.77, "c_ang": 6.575, "gamma": 120.0}, "RPBE": {"a_ang": 4.832, "c_ang": 6.639, "gamma": 120.0}}, "modulus_under_this_load_from_the_elastic_constants_r2SCAN_GPa": 424, "the_same_from_a_parabola_through_the_path's_first_three_points_r2SCAN_GPa": 425, "structure_r2SCAN": {"cell_ang": [[4.795, 0.0, 0.0], [-2.398, 4.153, 0.0], [0.0, 0.0, 6.58]], "atoms_ang": ["Nb 2.398 0.000 3.290", "Nb -1.199 2.077 1.097", "Nb 1.199 2.077 5.483", "Si 0.000 1.315 3.290", "Si 1.259 3.495 1.097", "Si -1.259 3.495 5.483", "Si 2.398 2.838 3.290", "Si 1.139 0.658 1.097", "Si 3.657 0.658 5.483"]}}, "path_r2SCAN": {"columns": ["strain_percent", "stress_GPa", "energy_meV_per_atom", "volume_change_percent", "strain_along_x_percent", "strain_along_y_percent", "the_Si–Si_bond_that_stretches_most_ang"], "rows": ["0.0 | 0.05 | 0.0 | 0.0 | 0.0 | 0.0 | 2.557", "1.0 | 4.14 | 1.9 | 0.6 | -0.2 | -0.2 | 2.576", "2.5 | 9.69 | 11.4 | 1.5 | -0.5 | -0.5 | 2.605", "5.0 | 17.4 | 42.1 | 3.1 | -0.9 | -0.9 | 2.654", "7.5 | 23.2 | 87.5 | 4.6 | -1.4 | -1.4 | 2.702", "10.0 | 27.9 | 143.9 | 6.2 | -1.7 | -1.7 | 2.75", "12.5 | 31.8 | 209.4 | 8.0 | -2.0 | -2.0 | 2.798", "15.0 | 34.7 | 281.9 | 10.0 | -2.2 | -2.2 | 2.846", "17.5 | 36.4 | 359.1 | 11.7 | -2.5 | -2.5 | 2.895", "20.0 | 36.8 | 438.2 | 13.3 | -2.8 | -2.8 | 2.945", "22.5 | 36.0 | 516.4 | 14.9 | -3.1 | -3.1 | 2.994"]}, "tests_of_stability_r2SCAN": {"columns": ["strain_percent", "lowest_phonon", "stiffness_of_the_softest_long_wave_GPa"], "rows": ["10.0 | 3.65 THz at Γ | 87.6", "15.0 | 0.50 THz at Γ | 61.6", "17.5 | 2.87i THz at Γ | –"]}, "path_PBEsol_strain_percent_and_stress_GPa": "0.0 -0.03; 1.0 4.05; 2.5 9.62; 5.0 17.4; 7.5 23.3; 10.0 28.2; 12.5 32.2; 15.0 35.1; 17.5 36.8; 20.0 36.9; 22.5 35.7", "path_RPBE_strain_percent_and_stress_GPa": "0.0 0.0; 1.0 3.76; 2.5 8.81; 5.0 15.9; 7.5 21.2; 10.0 25.4; 12.5 29.0; 15.0 31.6; 17.5 33.1; 20.0 33.3; 22.5 32.3", "at_the_highest_stress_r2SCAN": {"space_group": "P6_222 (180)", "stresses_xx_yy_zz_yz_xz_xy_GPa_tension_positive": [-0.01, -0.01, 36.8, 0.0, 0.0, 0.0], "bonds_in_the_cell_with_their_lengths_unstrained_and_here_ang": ["6 Si–Si: 2.56 to 2.94", "12 Nb–Si: 2.61 to 2.96", "3 Si–Si: 2.63 to 2.64", "12 Nb–Si: 2.73 to 2.68", "6 Nb–Si: 2.84 to 2.72", "6 Si–Si: 2.84 to 2.72"], "structure": {"cell_ang": [[4.661, 0.0, 0.0], [-2.33, 4.036, 0.0], [0.0, 0.0, 7.896]], "atoms_ang": ["Nb 2.330 0.000 3.948", "Nb -1.165 2.018 1.316", "Nb 1.165 2.018 6.580", "Si 0.000 1.320 3.948", "Si 1.187 3.376 1.316", "Si -1.187 3.376 6.580", "Si 2.330 2.716 3.948", "Si 1.143 0.660 1.316", "Si 3.517 0.660 6.580"]}}, "run_times": ["r²SCAN relaxation of the crystal, in VASP (9 atoms): 661 s on 32 vCPUs (AMD EPYC).", "r²SCAN relaxations along the path, in VASP (9 atoms): 1,112 s on 32 vCPUs (AMD EPYC).", "r²SCAN single point at the peak, and a trial of moments, in VASP (9 atoms): 236 s on 32 vCPUs (AMD EPYC).", "r²SCAN phonons and stiffness of the unstrained crystal, in VASP (36 atoms): 7,608 s on 32 vCPUs (AMD EPYC).", "r²SCAN phonons and stiffness of the strained crystal, in VASP, 3 runs (36 atoms): 6,112 to 9,122 s each on 32 vCPUs (AMD EPYC).", "PBEsol relaxation of the crystal, in VASP (9 atoms): 106 s on 32 vCPUs (Intel Xeon).", "PBEsol relaxations along the path, in VASP (9 atoms): 554 s on 32 vCPUs (Intel Xeon).", "RPBE relaxation of the crystal, in VASP (9 atoms): 180 s on 32 vCPUs (AMD EPYC).", "RPBE relaxations along the path, in VASP (9 atoms): 660 s on 32 vCPUs (AMD EPYC)."]}